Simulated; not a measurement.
{"material": "R3m InSe(0001) on I4/mmm Ba₄As₂O(001)", "family": "junctions of semiconductors and insulators", "design": {"substrate": "Ba4As2O", "film": "InSe R3m", "fit": 1}, "method": "One abrupt interface between two stoichiometric slabs in vacuum, at 0 K, with the film strained to the substrate. Indices are on the axes of each space group's standard setting. Each crystal was relaxed beforehand in r²SCAN+rVV10 in VASP. The learned potential PET-MAD ranked its faces and endings, and with D3 chose the arrangement, and but for magnetic metals and some other magnets set the film's thinning and inner displacements and each slab's far face, which DFT holds as they are. r²SCAN+rVV10 in our DFT code (PAW, 480 eV, dipole correction) relaxed up to 6 Å on each side of the interface, and the same atoms of each slab alone, for up to three pairs of endings. The values are those of the pair with the highest work of separation less the cost of its two cuts, which is the potential's less what the bare slabs gain in DFT. Band edges are those of the unstrained bulk crystals in HSE06, plus any spin–orbit shift from r²SCAN in VASP, lined up by the atoms' potentials in each slab's middle, and followed to the interface along any field there.", "check_against_measurements": {"summary": "The valence offsets were compared with published measurements on 103 pairs, whatever face was measured, and the conduction offsets on 40, many of them derived from measured gaps. They were 0.91 and 0.93 eV off (root mean square). Half of the valence offsets were within 0.38 eV, but 19 missed by over 1 eV, and the worst by 3.9 eV. Sorted afterwards, those with a face that is said to be made neutral by a partly filled plane, or with a warning of a field, did no better than predicting no change, and those with a gap of over 6 eV were about 1.2 eV off. The work and the dipole are unchecked. About a fifth of the library was added after this comparison: most of its magnets, ordered alloys and semimetals, every crystal of over 24 atoms, and those with Pr, Nd or a noble gas.", "properties": {"valence offset": {"bar": "missed, with a mean error in a change of 0.92 eV, against a bar of 0.35 and 1.76 for predicting no change", "least_change_taken_as_resolved": "0.95 eV"}, "conduction offset": {"bar": "missed, with a mean error in a change of 0.70 eV, against a bar of 0.35 and 1.42 for predicting no change", "least_change_taken_as_resolved": "0.95 eV"}}}, "known_limit": "Our DFT code often warns that a k-mesh, which is shifted off Γ, lacks the crystal's symmetry. For 107 bulk crystals with that warning, the HSE06 gaps were within 0.1 eV of VASP's. Its effect on the slabs is untested.", "warnings": ["Nothing tests how far the two crystals would react in time, or whether this interface could be grown. Other faces, endings or oxygen contents can give very different values."], "caution": "Some of these results are doubtful; see the notes after them.", "substrate": {"formula": "Ba4As2O", "space_group": "I4/mmm", "lattice_lengths_A": [5.136, 5.136, 17.242], "face": "(001)", "cells_in_the_ending": 1, "outer_planes_before_relaxing": "Ba, As at 0.7 Å", "on_the_relaxed_bare_face": "each element's outermost atom lies at a depth of 0.0 Å for Ba, 0.7 Å for As and 2.5 Å for O", "hse06_gap_eV": 1.13, "r2scan_rvv10_gap_without_spin_orbit_coupling_eV": 0.94, "spin_orbit_coupling_included": true, "bare_ionisation_energy_eV": 3.34, "bare_electron_affinity_eV": 2.21}, "film": {"formula": "InSe", "space_group": "R3m", "lattice_lengths_A": [4.022, 4.022, 25.297], "face": "(0001)", "cells_in_the_ending": 1, "outer_planes_before_relaxing": "Se, In at 1.3 Å", "on_the_relaxed_bare_face": "each element's outermost atom lies at a depth of 0.0 Å for Se and 1.2 Å for In", "note": "The lattice lengths are the unstrained crystal's, and the bare levels the strained film's.", "hse06_gap_eV": 1.12, "r2scan_rvv10_gap_without_spin_orbit_coupling_eV": 0.8, "spin_orbit_coupling_included": true, "bare_ionisation_energy_eV": 5.71, "bare_electron_affinity_eV": 4.58}, "fit": "9 cells of InSe(0001) on 5 of Ba₄As₂O(001), with [10-10] along [1-10], in 131.9 Å² and 213 atoms; the film is strained by +4.3% and +0.3% in the plane and −1.5% along its normal", "values": {"valence_offset_eV": -0.79, "conduction_offset_eV": -0.8, "work_of_separation_J_per_m2": 0.43, "shortest_distance_across_A": 3.46, "interface_dipole_eV": 1.57, "alignment": "staggered (type II), with the lower conduction edge in InSe and the higher valence edge in Ba₄As₂O"}, "standard_errors": {"valence_offset_eV": 0.2, "conduction_offset_eV": 0.2, "interface_dipole_eV": 0.2}, "definitions": {"valence_offset_eV": "The film's valence edge less the substrate's.", "conduction_offset_eV": "The film's conduction edge less the substrate's.", "work_of_separation_J_per_m2": "The energy to part the interface into two relaxed slabs, with the film still strained.", "shortest_distance_across_A": "The shortest distance between an atom of the substrate and one of the film.", "interface_dipole_eV": "How far joining raises the film's levels against the substrate's, from where a common vacuum level puts them.", "standard_errors": "Rough allowances for tied endings, a field in a slab, charge in r²SCAN's bands or a semimetal's gap on the k-mesh. They aren't statistical, and leave out the method's own error."}, "search": ["the learned potential PET-MAD, with D3's dispersion, relaxed 32 placings, and has a work of separation of 0.52 J/m² for this one", "Ba₄As₂O ends, before relaxing and in one cell of its face, in Ba, As at 0.7 Å", "InSe ends, before relaxing and in one cell of its face, in Se, In at 1.3 Å"], "other_endings": [], "bonding": "shortest distance across 3.46 Å (Se–Ba, the film's atom first); contacts within 1.17 times their covalent radii and 0.7 Å of both atoms' shortest: Se–Ba 8.3 per nm² at 3.46–3.88 Å", "structure": {"cell_A": [[5.136, 5.136, 0.0], [-15.408, 10.272, 0.0], [0.0, 0.0, 61.44]], "symbols": "Ba As Ba Ba O As Ba Ba As Ba Ba O As Ba Ba As Ba Ba O As Ba Ba As Ba Ba O As Ba Ba As Ba Ba O As Ba Ba As Ba Ba O As Ba Ba As Ba Ba O As Ba Ba As Ba Ba O As Ba Ba As Ba Ba O As Ba Ba As Ba Ba O As Ba Ba As Ba Ba O As Ba Ba As Ba Ba O As Ba Ba As Ba Ba O As Ba Ba As Ba Ba O As Ba Ba As Ba Ba O As Ba Se In In Se Se In In Se Se In In Se Se In In Se Se In In Se Se In In Se Se In In Se Se In In Se Se In In Se Se In In Se Se In In Se Se In In Se Se In In Se Se In In Se Se In In Se Se In In Se Se In In Se Se In In Se Se In In Se Se In In Se Se In In Se Se In In Se Se In In Se Se In In Se Se In In Se Se In In Se Se In In Se", "substrate_atoms": 105, "positions_from_the_learned_potential_A": [[-10.27, 10.29, 6.57], [-7.71, 12.84, 7.3], [-7.71, 10.27, 9.55], [-10.28, 12.85, 9.55], [-10.27, 10.28, 9.13], [-7.7, 12.84, 12.04], [-10.27, 10.27, 12.72], [-7.7, 12.84, 15.3], [-10.27, 10.27, 15.98], [-10.27, 12.84, 18.32], [-7.7, 10.27, 18.32], [-7.7, 12.84, 18.32], [-10.27, 10.27, 20.66], [-7.7, 12.84, 21.34], [-10.27, 10.27, 23.92], [-7.7, 12.84, 24.6], [-7.72, 10.26, 26.9], [-10.35, 12.82, 26.9], [-10.31, 10.24, 26.57], [-7.81, 12.73, 29.26], [-10.06, 10.54, 30.3], [-5.13, 5.15, 6.57], [-2.57, 7.7, 7.3], [-2.57, 5.14, 9.55], [-5.14, 7.71, 9.55], [-5.13, 5.14, 9.13], [-2.57, 7.7, 12.04], [-5.14, 5.14, 12.72], [-2.57, 7.7, 15.3], [-5.14, 5.14, 15.98], [-5.14, 7.7, 18.32], [-2.57, 5.14, 18.32], [-2.57, 7.7, 18.32], [-5.14, 5.14, 20.66], [-2.57, 7.7, 21.34], [-5.14, 5.14, 23.92], [-2.57, 7.7, 24.6], [-2.6, 4.89, 27.09], [-5.04, 7.74, 26.93], [-5.14, 5.13, 27.46], [-2.77, 7.81, 29.32], [-5.14, 5.34, 30.09], [-5.13, 10.29, 6.57], [-7.71, 7.7, 7.3], [-7.71, 5.14, 9.55], [-10.28, 7.71, 9.55], [-5.13, 10.28, 9.13], [-7.7, 7.7, 12.04], [-5.14, 10.27, 12.72], [-7.7, 7.7, 15.3], [-5.14, 10.27, 15.98], [-10.27, 7.7, 18.32], [-2.57, 10.27, 18.32], [-7.7, 7.7, 18.32], [-5.14, 10.27, 20.66], [-7.7, 7.7, 21.34], [-5.14, 10.27, 23.92], [-7.7, 7.7, 24.6], [-7.74, 5.32, 27.11], [-10.32, 7.71, 27.09], [-5.13, 10.3, 26.63], [-7.69, 7.89, 29.28], [-5.37, 10.02, 30.31], [0.0, 0.01, 6.57], [2.56, 2.57, 7.3], [-12.84, 10.27, 9.55], [-0.0, 2.57, 9.55], [0.0, 0.0, 9.13], [2.57, 2.57, 12.04], [0.0, 0.0, 12.72], [2.57, 2.57, 15.3], [0.0, 0.0, 15.98], [-0.0, 2.57, 18.32], [-12.84, 10.27, 18.32], [2.57, 2.57, 18.32], [0.0, 0.0, 20.66], [2.57, 2.57, 21.34], [0.0, 0.0, 23.92], [2.57, 2.57, 24.6], [-12.85, 10.15, 27.09], [0.22, 2.53, 27.01], [-15.4, 10.27, 26.65], [-12.71, 12.84, 29.28], [4.9, 5.0, 30.26], [0.0, 5.15, 6.57], [-2.57, 2.57, 7.3], [2.57, 5.14, 9.55], [-0.0, 7.71, 9.55], [0.0, 5.14, 9.13], [-2.57, 2.57, 12.04], [-0.0, 5.14, 12.72], [-2.57, 2.57, 15.3], [-0.0, 5.14, 15.98], [-0.0, 7.7, 18.32], [2.57, 5.14, 18.32], [-2.57, 2.57, 18.32], [-0.0, 5.14, 20.66], [-2.57, 2.57, 21.34], [-0.0, 5.14, 23.92], [-2.57, 2.57, 24.6], [2.58, 5.3, 26.97], [-0.27, 7.67, 27.25], [-0.02, 5.11, 27.45], [-2.44, 2.45, 29.3], [0.1, 4.84, 30.09], [-10.01, 10.92, 54.87], [-9.46, 8.62, 53.65], [-9.47, 8.62, 50.86], [-14.01, 9.78, 49.64], [-9.45, 8.63, 46.56], [-11.75, 9.18, 45.34], [-11.75, 9.19, 42.55], [-9.44, 8.64, 41.33], [-11.73, 9.2, 38.25], [-6.05, 12.03, 37.06], [-7.2, 7.99, 34.21], [-11.7, 9.23, 32.99], [2.55, 3.5, 54.87], [-12.31, 11.47, 53.65], [-12.32, 11.47, 50.86], [-1.45, 2.36, 49.64], [-12.3, 11.49, 46.56], [0.8, 1.76, 45.34], [0.81, 1.77, 42.55], [-12.3, 11.49, 41.33], [0.82, 1.78, 38.25], [-14.04, 9.76, 37.06], [-10.03, 10.86, 34.32], [0.77, 1.74, 32.94], [-14.0, 9.78, 54.87], [-8.32, 12.61, 53.65], [-8.32, 12.61, 50.86], [2.54, 3.5, 49.64], [-8.31, 12.63, 46.56], [-10.61, 13.18, 45.34], [-10.61, 13.18, 42.55], [-8.3, 12.63, 41.33], [-10.59, 13.2, 38.25], [-10.04, 10.9, 37.1], [-6.04, 12.03, 34.25], [-10.55, 13.15, 32.96], [-0.31, 6.36, 54.87], [0.24, 4.05, 53.65], [0.24, 4.05, 50.86], [-4.31, 5.22, 49.64], [0.25, 4.07, 46.56], [-2.05, 4.62, 45.34], [-2.05, 4.62, 42.55], [0.26, 4.07, 41.33], [-2.03, 4.64, 38.25], [-1.49, 2.33, 37.03], [2.52, 3.41, 34.21], [-2.03, 4.66, 32.93], [-1.45, 2.36, 54.87], [4.24, 5.19, 53.65], [4.23, 5.19, 50.86], [-0.31, 6.36, 49.64], [4.25, 5.21, 46.56], [1.94, 5.76, 45.34], [1.95, 5.77, 42.55], [4.25, 5.22, 41.33], [1.96, 5.78, 38.25], [2.51, 3.47, 37.04], [-14.03, 9.74, 34.26], [1.97, 5.69, 32.92], [-3.16, 9.21, 54.87], [-2.61, 6.91, 53.65], [-2.62, 6.91, 50.86], [-7.16, 8.07, 49.64], [-2.6, 6.92, 46.56], [-4.9, 7.47, 45.34], [-4.9, 7.48, 42.55], [-2.6, 6.93, 41.33], [-4.88, 7.49, 38.25], [-4.33, 5.19, 37.07], [-0.32, 6.3, 34.24], [-4.91, 7.47, 32.92], [-4.3, 5.22, 54.87], [-3.75, 2.91, 53.65], [-3.76, 2.91, 50.86], [-3.17, 9.21, 49.64], [-3.74, 2.92, 46.56], [-0.91, 8.61, 45.34], [-0.91, 8.62, 42.55], [-3.74, 2.93, 41.33], [-0.89, 8.63, 38.25], [-0.34, 6.33, 37.05], [-1.53, 2.33, 34.2], [-0.83, 8.62, 32.95], [-6.01, 12.06, 54.87], [-5.46, 9.76, 53.65], [-5.47, 9.76, 50.86], [-10.01, 10.92, 49.64], [-5.46, 9.77, 46.56], [-7.76, 10.32, 45.34], [-7.75, 10.33, 42.55], [-5.45, 9.78, 41.33], [-7.74, 10.34, 38.25], [-7.19, 8.03, 37.04], [-3.15, 9.11, 34.21], [-7.74, 10.32, 32.97], [-7.16, 8.07, 54.87], [-6.61, 5.76, 53.65], [-6.61, 5.77, 50.86], [-6.02, 12.06, 49.64], [-6.6, 5.78, 46.56], [-8.9, 6.33, 45.34], [-8.9, 6.34, 42.55], [-6.59, 5.79, 41.33], [-8.88, 6.35, 38.25], [-3.2, 9.17, 37.04], [-4.32, 5.18, 34.27], [-8.9, 6.28, 32.96]], "relaxed_positions_A": [[-10.27, 10.29, 6.57], [-7.71, 12.84, 7.3], [-7.71, 10.27, 9.55], [-10.28, 12.85, 9.55], [-10.27, 10.28, 9.13], [-7.7, 12.84, 12.04], [-10.27, 10.27, 12.72], [-7.7, 12.84, 15.3], [-10.27, 10.27, 15.98], [-10.27, 12.84, 18.32], [-7.7, 10.27, 18.32], [-7.7, 12.84, 18.32], [-10.27, 10.27, 20.66], [-7.7, 12.84, 21.34], [-10.27, 10.27, 23.92], [-7.7, 12.84, 24.6], [-7.7, 10.28, 26.97], [-10.25, 12.85, 26.99], [-10.26, 10.29, 27.34], [-7.72, 12.81, 29.29], [-10.16, 10.39, 30.0], [-5.13, 5.15, 6.57], [-2.57, 7.7, 7.3], [-2.57, 5.14, 9.55], [-5.14, 7.71, 9.55], [-5.13, 5.14, 9.13], [-2.57, 7.7, 12.04], [-5.14, 5.14, 12.72], [-2.57, 7.7, 15.3], [-5.14, 5.14, 15.98], [-5.14, 7.7, 18.32], [-2.57, 5.14, 18.32], [-2.57, 7.7, 18.32], [-5.14, 5.14, 20.66], [-2.57, 7.7, 21.34], [-5.14, 5.14, 23.92], [-2.57, 7.7, 24.6], [-2.55, 5.18, 27.07], [-5.16, 7.69, 26.98], [-5.12, 5.14, 27.41], [-2.61, 7.71, 29.31], [-5.1, 5.28, 30.02], [-5.13, 10.29, 6.57], [-7.71, 7.7, 7.3], [-7.71, 5.14, 9.55], [-10.28, 7.71, 9.55], [-5.13, 10.28, 9.13], [-7.7, 7.7, 12.04], [-5.14, 10.27, 12.72], [-7.7, 7.7, 15.3], [-5.14, 10.27, 15.98], [-10.27, 7.7, 18.32], [-2.57, 10.27, 18.32], [-7.7, 7.7, 18.32], [-5.14, 10.27, 20.66], [-7.7, 7.7, 21.34], [-5.14, 10.27, 23.92], [-7.7, 7.7, 24.6], [-7.7, 5.11, 27.1], [-10.26, 7.7, 27.12], [-5.14, 10.25, 27.33], [-7.68, 7.74, 29.29], [-5.24, 10.15, 30.0], [0.0, 0.01, 6.57], [2.56, 2.57, 7.3], [-12.84, 10.27, 9.55], [-0.0, 2.57, 9.55], [0.0, 0.0, 9.13], [2.57, 2.57, 12.04], [0.0, 0.0, 12.72], [2.57, 2.57, 15.3], [0.0, 0.0, 15.98], [0.0, 2.57, 18.32], [-12.84, 10.27, 18.32], [2.57, 2.57, 18.32], [0.0, 0.0, 20.66], [2.57, 2.57, 21.34], [0.0, 0.0, 23.92], [2.57, 2.57, 24.6], [-12.83, 10.29, 27.1], [-0.04, 2.55, 27.04], [-15.42, 10.27, 27.36], [-12.82, 12.84, 29.3], [5.07, 5.09, 29.99], [0.0, 5.15, 6.57], [-2.57, 2.57, 7.3], [2.57, 5.14, 9.55], [-0.0, 7.71, 9.55], [0.0, 5.14, 9.13], [-2.57, 2.57, 12.04], [0.0, 5.14, 12.72], [-2.57, 2.57, 15.3], [0.0, 5.14, 15.98], [0.0, 7.7, 18.32], [2.57, 5.14, 18.32], [-2.57, 2.57, 18.32], [0.0, 5.14, 20.66], [-2.57, 2.57, 21.34], [0.0, 5.14, 23.92], [-2.57, 2.57, 24.6], [2.55, 5.1, 27.03], [0.05, 7.71, 27.16], [0.0, 5.12, 27.42], [-2.53, 2.55, 29.32], [0.04, 5.0, 30.02], [-9.99, 10.93, 54.71], [-9.44, 8.63, 53.49], [-9.45, 8.63, 50.69], [-13.99, 9.79, 49.48], [-9.44, 8.64, 46.4], [-11.74, 9.19, 45.18], [-11.73, 9.2, 42.38], [-9.43, 8.65, 41.17], [-11.72, 9.21, 38.09], [-6.04, 12.05, 36.88], [-7.18, 8.06, 34.04], [-11.72, 9.23, 32.86], [2.56, 3.51, 54.71], [-12.3, 11.48, 53.49], [-12.3, 11.48, 50.69], [-1.44, 2.37, 49.48], [-12.29, 11.5, 46.4], [0.82, 1.77, 45.18], [0.82, 1.78, 42.38], [-12.28, 11.5, 41.17], [0.84, 1.79, 38.09], [-14.02, 9.76, 36.89], [-10.02, 10.9, 34.13], [0.82, 1.79, 32.82], [-13.99, 9.79, 54.71], [-8.3, 12.62, 53.49], [-8.31, 12.62, 50.69], [2.56, 3.51, 49.48], [-8.29, 12.64, 46.4], [-10.6, 13.19, 45.18], [-10.59, 13.19, 42.38], [-8.29, 12.64, 41.17], [-10.58, 13.21, 38.09], [-10.02, 10.91, 36.91], [-6.04, 12.04, 34.08], [-10.57, 13.19, 32.82], [-0.29, 6.37, 54.71], [0.26, 4.06, 53.49], [0.25, 4.06, 50.69], [-4.29, 5.23, 49.48], [0.27, 4.08, 46.4], [-2.04, 4.63, 45.18], [-2.03, 4.63, 42.38], [0.27, 4.08, 41.17], [-2.02, 4.65, 38.09], [-1.48, 2.34, 36.86], [2.53, 3.48, 34.05], [-2.04, 4.67, 32.84], [-1.43, 2.37, 54.71], [4.25, 5.2, 53.49], [4.25, 5.21, 50.69], [-0.3, 6.37, 49.48], [4.26, 5.22, 46.4], [1.96, 5.77, 45.18], [1.96, 5.78, 42.38], [4.27, 5.23, 41.17], [1.98, 5.79, 38.09], [2.53, 3.48, 36.86], [-14.04, 9.76, 34.1], [1.97, 5.78, 32.81], [-3.15, 9.22, 54.71], [-2.6, 6.92, 53.49], [-2.6, 6.92, 50.69], [-7.15, 8.08, 49.48], [-2.59, 6.93, 46.4], [-4.89, 7.48, 45.18], [-4.89, 7.49, 42.38], [-2.58, 6.94, 41.17], [-4.87, 7.5, 38.09], [-4.31, 5.2, 36.91], [-0.33, 6.33, 34.11], [-4.87, 7.5, 32.81], [-4.29, 5.23, 54.71], [-3.74, 2.92, 53.49], [-3.74, 2.92, 50.69], [-3.15, 9.22, 49.48], [-3.73, 2.94, 46.4], [-0.89, 8.62, 45.18], [-0.89, 8.63, 42.38], [-3.72, 2.94, 41.17], [-0.88, 8.64, 38.09], [-0.32, 6.34, 36.9], [-1.47, 2.35, 34.05], [-0.86, 8.64, 32.85], [-6.0, 12.07, 54.71], [-5.45, 9.77, 53.49], [-5.46, 9.77, 50.69], [-10.0, 10.93, 49.48], [-5.44, 9.78, 46.4], [-7.74, 10.33, 45.18], [-7.74, 10.34, 42.38], [-5.43, 9.79, 41.17], [-7.72, 10.35, 38.09], [-7.18, 8.05, 36.86], [-3.18, 9.19, 34.07], [-7.73, 10.36, 32.8], [-7.14, 8.08, 54.71], [-6.59, 5.77, 53.49], [-6.6, 5.78, 50.69], [-6.0, 12.07, 49.48], [-6.58, 5.79, 46.4], [-8.88, 6.34, 45.18], [-8.88, 6.35, 42.38], [-6.58, 5.8, 41.17], [-8.86, 6.36, 38.09], [-3.18, 9.19, 36.87], [-4.34, 5.2, 34.13], [-8.88, 6.35, 32.81]], "largest_force_eV_per_A": 0.064}, "notes_on_the_results": {"warnings": ["The slab of InSe carries a field, by which its levels are put 0.17 eV lower at the interface than in its middle. The values are less sure for that.", "In r²SCAN's narrower gaps the two crystals' bands overlap, so charge that passes between them may make the offsets too small."]}, "run_times": ["structure search with the learned potential PET-MAD and D3 (213 atoms): 475 s on 16 vCPUs (AMD EPYC).", "r²SCAN+rVV10 potentials and edges of a bulk crystal in our DFT code, 2 runs (4 to 7 atoms): 6 to 8 s each on 16 vCPUs (AMD EPYC, Intel Xeon).", "HSE06 band edges of a bulk crystal in our DFT code, 2 runs (4 to 7 atoms): 10 to 13 s each on 16 vCPUs (AMD EPYC).", "r²SCAN+rVV10 relaxation of a slab in our DFT code, 2 runs (213 atoms): 1,000 to 4,663 s each on 60 vCPUs (Intel Xeon).", "r²SCAN+rVV10 single point of a slab in our DFT code (213 atoms): 670 s on 60 vCPUs (Intel Xeon).", "r²SCAN+rVV10 relaxation of a slab in our DFT code, 2 runs (105 to 108 atoms): 66 to 320 s each on 16 vCPUs (AMD EPYC, Intel Xeon).", "r²SCAN+rVV10 single point of a slab in our DFT code, 2 runs (105 to 108 atoms): 62 to 125 s each on 16 vCPUs (AMD EPYC).", "r²SCAN+rVV10 relaxation of a slab in our DFT code, with no result as it stopped with an error, 4 runs: 787 to 2,329 s each on 16 vCPUs (AMD EPYC)."]}